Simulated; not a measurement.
{"series": "Wet etching by OH⁻, with 3 further water molecules: Si–F, with OH or F on the centre", "what_changes": "the number of F groups on the centre", "about": "These values are gathered from the members' own records, and the series may have further members that aren't given here. A pair of members is compared in the methods that have both. The methods disagree on it if two put it in opposite orders, each by more than any stated margin, and it's otherwise too close to tell if one is within that margin. Signs are counted likewise. A percentage is null where the mean size is within the margin. Agreement between methods doesn't show that they're right.", "quantities": [{"quantity": "the free-energy barrier at 25 °C, in kJ/mol, as the largest rise from the separate reactants, their complex or an intermediate", "methods_and_checks": ["Each cluster is a free molecule, whose name gives the bond that breaks after a dash, or as atoms 1 and 2 of its SMILES, and one step's rate isn't a film's etch rate. The functionals' values are def2-TZVPD single points by PySCF 2.15.1, in SMD water unless another continuum is named, on B3LYP-D4's structures, which a learned potential proposed, and with B3LYP-D4's vibrations. Any CCSD(T) is Psi4 1.11's DLPNO, with MP2's correction to the basis limit and ωB97M-V's solvation. The separate reactants are the cluster alone, and the etchant with its waters, each at 1 mol/L but for water, which is pure. Every method's barrier is along the path whose top is the lowest found by ωB97M-V, though it may start from a minimum beside that path, and every method's highest free energy is on that same path, which needn't be the lowest by the other methods. These calculations missed their check against measurements. ωB97M-V's barriers are 13 kJ/mol (17%) off on average for molecules in water, and order 49 of 53 clearly different pairs rightly, but its differences are about as far off as the measured ones are large. Against films' etch rates it's 27 kJ/mol (30%) off for Si, Ge and their compounds, and 44 (54%) too low for metals' oxides. It orders only 24 of 35 clear pairs of films rightly, and wrongly makes nitride faster than silica in dilute HF, and Ge slower than Si in H₂O₂.", "Water's own path also runs in such a bath, so a barrier above water's doesn't mean that this etchant slows the step."], "members": [{"member": "Si(OH)₃–F", "note": "Associative.", "ωB97M-V": 47.8, "PBE0-D3(BJ)": 50.9, "r²SCAN-D4": 44.8, "LC-ωPBE-D3(BJ)": 47.7, "CCSD(T)": 53.1, "ωB97M-V in C-PCM": 47.2}, {"member": "Si(OH)₂F–F", "note": "Associative.", "ωB97M-V": 54.1, "PBE0-D3(BJ)": 56.5, "r²SCAN-D4": 49.3, "LC-ωPBE-D3(BJ)": 55.5, "CCSD(T)": 58.5, "ωB97M-V in C-PCM": 51.4}, {"member": "Si(OH)F₂–F", "note": "Associative.", "ωB97M-V": 50.0, "PBE0-D3(BJ)": 46.8, "r²SCAN-D4": 40.9, "LC-ωPBE-D3(BJ)": 46.3, "CCSD(T)": 59.3, "ωB97M-V in C-PCM": 47.8}], "agreement": {"margin": 4.0, "all methods": {"on_each_member's_sign": {"agree": 3, "disagree": 0}, "on_each_pair's_order": {"agree": 1, "disagree": 1, "too_close_to_tell": 1}}, "PBE0-D3(BJ) against ωB97M-V": {"on_each_member's_sign": {"agree": 3, "disagree": 0}, "on_each_pair's_order": {"agree": 2, "disagree": 0, "too_close_to_tell": 1}, "mean_difference": 0.767, "mean_absolute_difference_as_percent_of_the_mean_size": 5.7, "mean_absolute_difference_in_changes_between_members_as_percent_of_their_mean_size": 100.0}, "r²SCAN-D4 against ωB97M-V": {"on_each_member's_sign": {"agree": 3, "disagree": 0}, "on_each_pair's_order": {"agree": 2, "disagree": 0, "too_close_to_tell": 1}, "mean_difference": -5.63, "mean_absolute_difference_as_percent_of_the_mean_size": 11.1, "mean_absolute_difference_in_changes_between_members_as_percent_of_their_mean_size": 96.8}, "LC-ωPBE-D3(BJ) against ωB97M-V": {"on_each_member's_sign": {"agree": 3, "disagree": 0}, "on_each_pair's_order": {"agree": 2, "disagree": 0, "too_close_to_tell": 1}, "mean_difference": -0.8, "mean_absolute_difference_as_percent_of_the_mean_size": 3.4, "mean_absolute_difference_in_changes_between_members_as_percent_of_their_mean_size": 81.0}, "CCSD(T) against ωB97M-V": {"on_each_member's_sign": {"agree": 3, "disagree": 0}, "on_each_pair's_order": {"agree": 1, "disagree": 0, "too_close_to_tell": 2}, "mean_difference": 6.33, "mean_absolute_difference_as_percent_of_the_mean_size": 12.5, "mean_absolute_difference_in_changes_between_members_as_percent_of_their_mean_size": 77.8}, "ωB97M-V in C-PCM against ωB97M-V": {"on_each_member's_sign": {"agree": 3, "disagree": 0}, "on_each_pair's_order": {"agree": 1, "disagree": 0, "too_close_to_tell": 2}, "mean_difference": -1.83, "mean_absolute_difference_as_percent_of_the_mean_size": 3.6, "mean_absolute_difference_in_changes_between_members_as_percent_of_their_mean_size": 33.3}}}, {"quantity": "the path's highest free energy above the separate reactants at 25 °C, in kJ/mol", "methods_and_checks": ["Each cluster is a free molecule, whose name gives the bond that breaks after a dash, or as atoms 1 and 2 of its SMILES, and one step's rate isn't a film's etch rate. The functionals' values are def2-TZVPD single points by PySCF 2.15.1, in SMD water unless another continuum is named, on B3LYP-D4's structures, which a learned potential proposed, and with B3LYP-D4's vibrations. Any CCSD(T) is Psi4 1.11's DLPNO, with MP2's correction to the basis limit and ωB97M-V's solvation. The separate reactants are the cluster alone, and the etchant with its waters, each at 1 mol/L but for water, which is pure. Every method's barrier is along the path whose top is the lowest found by ωB97M-V, though it may start from a minimum beside that path, and every method's highest free energy is on that same path, which needn't be the lowest by the other methods. These calculations missed their check against measurements. ωB97M-V's barriers are 13 kJ/mol (17%) off on average for molecules in water, and order 49 of 53 clearly different pairs rightly, but its differences are about as far off as the measured ones are large. Against films' etch rates it's 27 kJ/mol (30%) off for Si, Ge and their compounds, and 44 (54%) too low for metals' oxides. It orders only 24 of 35 clear pairs of films rightly, and wrongly makes nitride faster than silica in dilute HF, and Ge slower than Si in H₂O₂.", "Water's own path also runs in such a bath, so a barrier above water's doesn't mean that this etchant slows the step."], "members": [{"member": "Si(OH)₃–F", "ωB97M-V": 23.6, "PBE0-D3(BJ)": 23.6, "r²SCAN-D4": 15.8, "LC-ωPBE-D3(BJ)": 28.3, "CCSD(T)": 28.5, "ωB97M-V in C-PCM": 16.7}, {"member": "Si(OH)₂F–F", "ωB97M-V": 18.1, "PBE0-D3(BJ)": 18.7, "r²SCAN-D4": 9.4, "LC-ωPBE-D3(BJ)": 24.5, "CCSD(T)": 23.6, "ωB97M-V in C-PCM": 9.4}, {"member": "Si(OH)F₂–F", "ωB97M-V": 0.0, "PBE0-D3(BJ)": -0.6, "r²SCAN-D4": -8.4, "LC-ωPBE-D3(BJ)": 2.2, "CCSD(T)": 8.7, "ωB97M-V in C-PCM": -6.8}], "agreement": {"margin": 4.0, "all methods": {"on_each_member's_sign": {"agree": 2, "disagree": 1}, "on_each_pair's_order": {"agree": 2, "disagree": 0, "too_close_to_tell": 1}}, "PBE0-D3(BJ) against ωB97M-V": {"on_each_member's_sign": {"agree": 2, "disagree": 0, "too_close_to_tell": 1}, "on_each_pair's_order": {"agree": 3, "disagree": 0}, "mean_difference": 0.0, "mean_absolute_difference_as_percent_of_the_mean_size": 2.9, "mean_absolute_difference_in_changes_between_members_as_percent_of_their_mean_size": 5.1}, "r²SCAN-D4 against ωB97M-V": {"on_each_member's_sign": {"agree": 2, "disagree": 0, "too_close_to_tell": 1}, "on_each_pair's_order": {"agree": 3, "disagree": 0}, "mean_difference": -8.3, "mean_absolute_difference_as_percent_of_the_mean_size": 59.7, "mean_absolute_difference_in_changes_between_members_as_percent_of_their_mean_size": 3.8}, "LC-ωPBE-D3(BJ) against ωB97M-V": {"on_each_member's_sign": {"agree": 2, "disagree": 0, "too_close_to_tell": 1}, "on_each_pair's_order": {"agree": 2, "disagree": 0, "too_close_to_tell": 1}, "mean_difference": 4.43, "mean_absolute_difference_as_percent_of_the_mean_size": 31.9, "mean_absolute_difference_in_changes_between_members_as_percent_of_their_mean_size": 17.8}, "CCSD(T) against ωB97M-V": {"on_each_member's_sign": {"agree": 2, "disagree": 0, "too_close_to_tell": 1}, "on_each_pair's_order": {"agree": 3, "disagree": 0}, "mean_difference": 6.37, "mean_absolute_difference_as_percent_of_the_mean_size": 45.8, "mean_absolute_difference_in_changes_between_members_as_percent_of_their_mean_size": 16.1}, "ωB97M-V in C-PCM against ωB97M-V": {"on_each_member's_sign": {"agree": 2, "disagree": 0, "too_close_to_tell": 1}, "on_each_pair's_order": {"agree": 3, "disagree": 0}, "mean_difference": -7.47, "mean_absolute_difference_as_percent_of_the_mean_size": 53.7, "mean_absolute_difference_in_changes_between_members_as_percent_of_their_mean_size": 8.1}}}]}